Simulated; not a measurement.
{"series": "Adsorption of compounds of Ru on bare α-Al₂O₃(0001)", "what_changes": "the ligands", "about": "These values are gathered from the members' own records, and the series may have further members that aren't given here. A pair of members is compared in the methods that have both. The methods disagree on it if two put it in opposite orders, each by more than any stated margin, and it's otherwise too close to tell if one is within that margin. Signs are counted likewise. A percentage is null where the mean size is within the margin. Agreement between methods doesn't show that they're right.", "quantities": [{"quantity": "adsorption energy, in eV", "methods_and_checks": ["Plane-wave PAW DFT, with one adsorbate in a periodic slab's cell. A learned potential proposed the poses, r²SCAN+rVV10 relaxed the best, and the other functionals took its lowest structure, which they relaxed again on metals and left as it was elsewhere, so another form may be lower in them. Each value is for the lowest structure found in which the adsorbate stays whole, counted from the clean slab and the free adsorbate, and is negative for binding. A member that reacted in every start, or in effect in its lowest structure, is missing. Reactions weren't searched for and no barrier was calculated, so a member with no remark on a lower product may be only metastable too. Members can also differ in their cell, as each one's coverage shows, and unlike surfaces in their slab's thickness and in how fully they're ended."], "members": [{"member": "RuO4", "note": "0.7 per nm²; O bonded to the surface's Al at 1.95 Å; its class is unchecked against measurements; its own record has a doubt", "r²SCAN+rVV10": -1.56, "rev-vdW-DF2": -1.4, "RPBE-D3": -1.41, "HSE06-D3": -0.92}, {"member": "RuCp2", "note": "0.7 per nm²; Ru bonded to the surface's Al at 2.88 Å; its class is unchecked against measurements", "r²SCAN+rVV10": -1.36, "rev-vdW-DF2": -1.19, "RPBE-D3": -1.41, "HSE06-D3": -1.55, "ωB97M-V": -1.44}, {"member": "Ru(EtCp)2", "note": "0.7 per nm²; Ru bonded to the surface's Al at 2.96 Å; its class is unchecked against measurements", "r²SCAN+rVV10": -1.76, "rev-vdW-DF2": -1.49, "RPBE-D3": -1.68, "HSE06-D3": -2.02, "ωB97M-V": -1.84}], "agreement": {"margin": 0.05, "all methods": {"on_each_member's_sign": {"agree": 3, "disagree": 0}, "on_each_pair's_order": {"agree": 2, "disagree": 1}}, "rev-vdW-DF2 against r²SCAN+rVV10": {"on_each_member's_sign": {"agree": 3, "disagree": 0}, "on_each_pair's_order": {"agree": 3, "disagree": 0}, "mean_difference": 0.2, "mean_absolute_difference_as_percent_of_the_mean_size": 12.8, "mean_absolute_difference_in_changes_between_members_as_percent_of_their_mean_size": 27.5}, "RPBE-D3 against r²SCAN+rVV10": {"on_each_member's_sign": {"agree": 3, "disagree": 0}, "on_each_pair's_order": {"agree": 2, "disagree": 0, "too_close_to_tell": 1}, "mean_difference": 0.06, "mean_absolute_difference_as_percent_of_the_mean_size": 6.0, "mean_absolute_difference_in_changes_between_members_as_percent_of_their_mean_size": 50.0}, "HSE06-D3 against r²SCAN+rVV10": {"on_each_member's_sign": {"agree": 3, "disagree": 0}, "on_each_pair's_order": {"agree": 2, "disagree": 1}, "mean_difference": 0.0633, "mean_absolute_difference_as_percent_of_the_mean_size": 23.3, "mean_absolute_difference_in_changes_between_members_as_percent_of_their_mean_size": 225.0}, "ωB97M-V against r²SCAN+rVV10": {"on_each_member's_sign": {"agree": 2, "disagree": 0}, "on_each_pair's_order": {"agree": 1, "disagree": 0}, "mean_difference": -0.08, "mean_absolute_difference_as_percent_of_the_mean_size": 5.1, "mean_absolute_difference_in_changes_between_members_as_percent_of_their_mean_size": 0.0}}}]}